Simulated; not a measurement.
{"material": "P6₃/mmc K₃As(0001) on Fm-3m SrS(100)", "family": "junctions of semiconductors and insulators", "design": {"substrate": "SrS", "film": "K3As", "fit": 1}, "method": "One abrupt interface between two stoichiometric slabs in vacuum, at 0 K, with the film strained to the substrate. Indices are on the axes of each space group's standard setting. Each crystal was relaxed beforehand in r²SCAN+rVV10 in VASP. The learned potential PET-MAD ranked its faces and endings, and with D3 chose the arrangement, and but for magnetic metals and some other magnets set the film's thinning and inner displacements and each slab's far face, which DFT holds as they are. r²SCAN+rVV10 in our DFT code (PAW, 480 eV, dipole correction) relaxed up to 6 Å on each side of the interface, and the same atoms of each slab alone, for up to three pairs of endings. The values are those of the pair with the highest work of separation less the cost of its two cuts, which is the potential's less what the bare slabs gain in DFT. Band edges are those of the unstrained bulk crystals in HSE06, plus any spin–orbit shift from r²SCAN in VASP, lined up by the atoms' potentials in each slab's middle, and followed to the interface along any field there.", "check_against_measurements": {"summary": "The valence offsets were compared with published measurements on 103 pairs, whatever face was measured, and the conduction offsets on 40, many of them derived from measured gaps. They were 0.91 and 0.93 eV off (root mean square). Half of the valence offsets were within 0.38 eV, but 19 missed by over 1 eV, and the worst by 3.9 eV. Sorted afterwards, those with a face that is said to be made neutral by a partly filled plane, or with a warning of a field, did no better than predicting no change, and those with a gap of over 6 eV were about 1.2 eV off. The work and the dipole are unchecked. About a fifth of the library was added after this comparison: most of its magnets, ordered alloys and semimetals, every crystal of over 24 atoms, and those with Pr, Nd or a noble gas.", "properties": {"valence offset": {"bar": "missed, with a mean error in a change of 0.92 eV, against a bar of 0.35 and 1.76 for predicting no change", "least_change_taken_as_resolved": "0.95 eV"}, "conduction offset": {"bar": "missed, with a mean error in a change of 0.70 eV, against a bar of 0.35 and 1.42 for predicting no change", "least_change_taken_as_resolved": "0.95 eV"}}}, "known_limit": "Our DFT code often warns that a k-mesh, which is shifted off Γ, lacks the crystal's symmetry. For 107 bulk crystals with that warning, the HSE06 gaps were within 0.1 eV of VASP's. Its effect on the slabs is untested.", "warnings": ["Nothing tests how far the two crystals would react in time, or whether this interface could be grown. Other faces, endings or oxygen contents can give very different values."], "substrate": {"formula": "SrS", "space_group": "Fm-3m", "lattice_lengths_A": [6.025, 6.025, 6.025], "face": "(100)", "cells_in_the_ending": 1, "outer_planes_before_relaxing": "SrS, SrS at 3.0 Å", "on_the_relaxed_bare_face": "each element's outermost atom lies at a depth of 0.0 Å for S and 0.1 Å for Sr", "hse06_gap_eV": 3.42, "r2scan_rvv10_gap_without_spin_orbit_coupling_eV": 2.86, "spin_orbit_coupling_included": true, "bare_ionisation_energy_eV": 5.22, "bare_electron_affinity_eV": 1.8}, "film": {"formula": "K3As", "space_group": "P6_3/mmc", "lattice_lengths_A": [5.755, 5.755, 10.17], "face": "(0001)", "cells_in_the_ending": 1, "outer_planes_before_relaxing": "K, KAs at 1.7 Å", "on_the_relaxed_bare_face": "each element's outermost atom lies at a depth of 0.0 Å for K and 1.8 Å for As", "note": "The lattice lengths are the unstrained crystal's, and the bare levels the strained film's.", "hse06_gap_eV": 0.73, "r2scan_rvv10_gap_without_spin_orbit_coupling_eV": 0.5, "spin_orbit_coupling_included": true, "bare_ionisation_energy_eV": 2.55, "bare_electron_affinity_eV": 1.82}, "fit": "3 cells of K₃As(0001) on 5 of SrS(100), with [11-20] along [001], in 90.7 Å² and 120 atoms; the film is strained by +4.7% and +0.7% in the plane and −1.0% along its normal", "values": {"valence_offset_eV": 2.07, "conduction_offset_eV": -0.62, "work_of_separation_J_per_m2": 0.29, "shortest_distance_across_A": 3.07, "interface_dipole_eV": -0.6, "alignment": "straddling (type I), with the lower conduction edge in K₃As and the higher valence edge in K₃As"}, "standard_errors": {}, "definitions": {"valence_offset_eV": "The film's valence edge less the substrate's.", "conduction_offset_eV": "The film's conduction edge less the substrate's.", "work_of_separation_J_per_m2": "The energy to part the interface into two relaxed slabs, with the film still strained.", "shortest_distance_across_A": "The shortest distance between an atom of the substrate and one of the film.", "interface_dipole_eV": "How far joining raises the film's levels against the substrate's, from where a common vacuum level puts them."}, "search": ["the learned potential PET-MAD, with D3's dispersion, relaxed 32 placings, and has a work of separation of 0.27 J/m² for this one", "SrS ends, before relaxing and in one cell of its face, in SrS, SrS at 3.0 Å", "K₃As ends, before relaxing and in one cell of its face, in K, KAs at 1.7 Å"], "other_endings": [], "bonding": "shortest distance across 3.07 Å (K–S, the film's atom first); contacts within 1.17 times their covalent radii and 0.7 Å of both atoms' shortest: K–S 3.3 per nm² at 3.07–3.20 Å, K–Sr 1.1 per nm² at 3.65 Å", "structure": {"cell_A": [[4.26, 4.26, 0.0], [-12.781, 8.521, 0.0], [0.0, 0.0, 56.0]], "symbols": "Sr S Sr S Sr S Sr S Sr S Sr S Sr S Sr S Sr S Sr S Sr S Sr S Sr S Sr S Sr S Sr S Sr S Sr S Sr S Sr S Sr S Sr S Sr S Sr S Sr S Sr S Sr S Sr S Sr S Sr S K K As K K K As K K K As K K K As K K K As K K K As K K K As K K K As K K K As K K K As K K K As K K K As K K K As K K K As K K K As K", "substrate_atoms": 60, "positions_from_the_learned_potential_A": [[-6.39, 10.65, 7.3], [-12.78, 8.52, 7.25], [-8.52, 8.52, 10.24], [-6.39, 10.65, 10.26], [-6.39, 10.65, 13.26], [-8.52, 8.52, 13.26], [-8.52, 8.52, 16.28], [-6.39, 10.65, 16.28], [-6.39, 10.62, 19.26], [-8.54, 8.5, 19.3], [-8.6, 8.49, 22.21], [-6.45, 10.62, 22.26], [-2.13, 6.39, 7.3], [-4.26, 8.52, 7.25], [-4.26, 4.26, 10.24], [-2.13, 6.39, 10.26], [-2.13, 6.39, 13.26], [-4.26, 4.26, 13.26], [-4.26, 4.26, 16.28], [-2.13, 6.39, 16.28], [-2.16, 6.4, 19.31], [-4.26, 4.24, 19.33], [-4.23, 4.18, 22.27], [-2.15, 6.36, 22.41], [-6.39, 6.39, 7.3], [-8.52, 8.52, 7.25], [-4.26, 8.52, 10.24], [-6.39, 6.39, 10.26], [-6.39, 6.39, 13.26], [-4.26, 8.52, 13.26], [-4.26, 8.52, 16.28], [-6.39, 6.39, 16.28], [-6.41, 6.35, 19.32], [-4.29, 8.49, 19.36], [-4.35, 8.44, 22.43], [-6.46, 6.31, 22.35], [-10.65, 10.65, 7.3], [0.0, 4.26, 7.25], [-12.78, 8.52, 10.24], [2.13, 2.13, 10.26], [-10.65, 10.65, 13.26], [0.0, 0.0, 13.26], [0.0, 0.0, 16.28], [2.13, 2.13, 16.28], [2.14, 2.14, 19.26], [-12.76, 8.53, 19.26], [-12.73, 8.54, 22.16], [2.14, 2.2, 22.28], [-2.13, 2.13, 7.3], [-4.26, 4.26, 7.25], [0.0, 4.26, 10.24], [-2.13, 2.13, 10.26], [-2.13, 2.13, 13.26], [0.0, 4.26, 13.26], [0.0, 4.26, 16.28], [-2.13, 2.13, 16.28], [-2.1, 2.16, 19.24], [0.02, 4.3, 19.27], [0.1, 4.37, 22.15], [-2.01, 2.18, 22.24], [-6.08, 4.71, 48.75], [-8.51, 7.14, 46.99], [-5.24, 8.11, 47.01], [-6.12, 4.74, 45.25], [-5.16, 8.03, 43.62], [-8.46, 7.07, 41.92], [-6.07, 4.69, 41.92], [-5.16, 8.04, 40.21], [-6.11, 4.73, 38.58], [-8.49, 7.11, 36.88], [-5.2, 8.08, 36.88], [-6.11, 4.73, 35.18], [-5.16, 8.03, 33.55], [-8.46, 7.07, 31.85], [-6.07, 4.69, 31.85], [-5.16, 8.04, 30.15], [-5.97, 4.51, 28.52], [-8.37, 7.38, 27.23], [-4.93, 8.37, 26.72], [-6.13, 5.53, 25.36], [-0.4, 3.29, 48.75], [-2.83, 5.72, 46.99], [0.44, 6.69, 47.01], [-0.44, 3.32, 45.25], [0.52, 6.61, 43.62], [-2.78, 5.65, 41.92], [-0.39, 3.27, 41.92], [0.52, 6.62, 40.21], [-0.43, 3.31, 38.58], [-2.81, 5.69, 36.88], [0.48, 6.66, 36.88], [-0.43, 3.3, 35.18], [0.52, 6.61, 33.55], [-2.78, 5.65, 31.85], [-0.39, 3.27, 31.85], [0.52, 6.62, 30.15], [-0.66, 3.39, 28.5], [-2.49, 5.96, 26.0], [-3.67, 2.57, 26.8], [-0.82, 2.49, 25.18], [-7.5, 10.39, 48.75], [2.85, 4.3, 46.99], [-10.92, 9.53, 47.01], [-7.54, 10.42, 45.25], [-10.84, 9.46, 43.62], [2.9, 4.23, 41.92], [-7.49, 10.37, 41.92], [-10.84, 9.46, 40.21], [-7.53, 10.41, 38.58], [2.87, 4.27, 36.88], [-10.88, 9.5, 36.88], [-7.53, 10.41, 35.18], [-10.84, 9.46, 33.55], [2.9, 4.23, 31.85], [-7.49, 10.37, 31.85], [-10.84, 9.46, 30.15], [-7.5, 10.58, 28.59], [2.56, 3.93, 26.78], [-11.14, 9.25, 26.88], [-6.97, 10.58, 25.28]], "relaxed_positions_A": [[-6.39, 10.65, 7.3], [-12.78, 8.52, 7.25], [-8.52, 8.52, 10.24], [-6.39, 10.65, 10.26], [-6.39, 10.65, 13.26], [-8.52, 8.52, 13.26], [-8.52, 8.52, 16.28], [-6.39, 10.65, 16.28], [-6.38, 10.61, 19.28], [-8.53, 8.5, 19.28], [-8.58, 8.49, 22.23], [-6.43, 10.62, 22.24], [-2.13, 6.39, 7.3], [-4.26, 8.52, 7.25], [-4.26, 4.26, 10.24], [-2.13, 6.39, 10.26], [-2.13, 6.39, 13.26], [-4.26, 4.26, 13.26], [-4.26, 4.26, 16.28], [-2.13, 6.39, 16.28], [-2.16, 6.4, 19.33], [-4.26, 4.24, 19.31], [-4.22, 4.16, 22.31], [-2.15, 6.34, 22.37], [-6.39, 6.39, 7.3], [-8.52, 8.52, 7.25], [-4.26, 8.52, 10.24], [-6.39, 6.39, 10.26], [-6.39, 6.39, 13.26], [-4.26, 8.52, 13.26], [-4.26, 8.52, 16.28], [-6.39, 6.39, 16.28], [-6.41, 6.35, 19.34], [-4.29, 8.49, 19.34], [-4.35, 8.44, 22.51], [-6.45, 6.3, 22.34], [-10.65, 10.65, 7.3], [0.0, 4.26, 7.25], [-12.78, 8.52, 10.24], [2.13, 2.13, 10.26], [-10.65, 10.65, 13.26], [0.0, 0.0, 13.26], [0.0, 0.0, 16.28], [2.13, 2.13, 16.28], [2.15, 2.15, 19.27], [-12.75, 8.53, 19.25], [-12.71, 8.56, 22.2], [2.17, 2.2, 22.24], [-2.13, 2.13, 7.3], [-4.26, 4.26, 7.25], [0.0, 4.26, 10.24], [-2.13, 2.13, 10.26], [-2.13, 2.13, 13.26], [0.0, 4.26, 13.26], [0.0, 4.26, 16.28], [-2.13, 2.13, 16.28], [-2.09, 2.16, 19.26], [0.02, 4.3, 19.26], [0.1, 4.37, 22.18], [-1.99, 2.18, 22.22], [-6.09, 4.72, 48.72], [-8.52, 7.15, 46.97], [-5.24, 8.12, 46.99], [-6.12, 4.75, 45.22], [-5.16, 8.05, 43.59], [-8.46, 7.08, 41.89], [-6.08, 4.7, 41.89], [-5.16, 8.05, 40.19], [-6.11, 4.74, 38.56], [-8.49, 7.12, 36.86], [-5.2, 8.09, 36.86], [-6.11, 4.74, 35.16], [-5.16, 8.05, 33.53], [-8.46, 7.08, 31.83], [-6.08, 4.7, 31.83], [-5.16, 8.05, 30.12], [-6.0, 4.5, 28.51], [-8.39, 7.4, 27.17], [-4.92, 8.41, 26.63], [-6.13, 5.52, 25.36], [-0.41, 3.3, 48.72], [-2.83, 5.73, 46.97], [0.44, 6.7, 46.99], [-0.44, 3.33, 45.22], [0.52, 6.63, 43.59], [-2.78, 5.66, 41.89], [-0.4, 3.28, 41.89], [0.52, 6.63, 40.19], [-0.43, 3.32, 38.56], [-2.81, 5.7, 36.86], [0.48, 6.67, 36.86], [-0.43, 3.32, 35.16], [0.52, 6.63, 33.53], [-2.78, 5.66, 31.83], [-0.4, 3.28, 31.83], [0.52, 6.63, 30.12], [-0.66, 3.4, 28.5], [-2.51, 5.94, 25.98], [-3.7, 2.6, 26.76], [-0.84, 2.52, 25.18], [-7.51, 10.4, 48.72], [2.85, 4.31, 46.97], [-10.92, 9.54, 46.99], [-7.54, 10.43, 45.22], [-10.84, 9.47, 43.59], [2.9, 4.24, 41.89], [-7.5, 10.38, 41.89], [-10.84, 9.47, 40.19], [-7.53, 10.42, 38.56], [2.87, 4.28, 36.86], [-10.88, 9.51, 36.86], [-7.53, 10.42, 35.16], [-10.84, 9.47, 33.53], [2.9, 4.24, 31.83], [-7.5, 10.38, 31.83], [-10.84, 9.47, 30.12], [-7.52, 10.58, 28.57], [2.54, 3.94, 26.76], [-11.19, 9.26, 26.86], [-7.01, 10.6, 25.26]], "largest_force_eV_per_A": 0.078}, "run_times": ["structure search with the learned potential PET-MAD and D3 (120 atoms): 92 s on 16 vCPUs (AMD EPYC).", "r²SCAN+rVV10 potentials and edges of a bulk crystal in our DFT code, 2 runs (2 to 8 atoms): 4 to 5 s each on 16 vCPUs (AMD EPYC).", "HSE06 band edges of a bulk crystal in our DFT code, 2 runs (2 to 8 atoms): 4 to 9 s each on 16 vCPUs (AMD EPYC).", "r²SCAN+rVV10 relaxation of a slab in our DFT code, 3 runs (60 to 120 atoms): 50 to 384 s each on 16 vCPUs (AMD EPYC, Intel Xeon).", "r²SCAN+rVV10 single point of a slab in our DFT code, 3 runs (60 to 120 atoms): 48 to 301 s each on 16 vCPUs (Intel Xeon)."]}